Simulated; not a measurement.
{"formula": "Fr2AgSbBr6", "space_group": "Fm-3m", "property": "band gap", "method": {"name": "HSE06, without phonons or spin–orbit coupling, but for the values that name the coupling", "program": "dft", "known_error": "In our tests on 80 compounds of Cu or Ag, HSE06 missed the measured gap by 0.35 eV on average, and was usually too narrow."}, "notes": ["HSE06's band edges were sought on its k-mesh, at points where the ground state's bands lie at or near their edges, and where its own levels pointed to a narrower gap. So a place that symmetry doesn't fix is usually taken from those bands, and is only rough.", "The change that spin–orbit coupling makes to the gap is from HSE06 made self-consistent with it.", "Coordinates of k are in the reciprocal axes of the conventional cell.", "The remaining notes are on the crystal's structure and ground state.", "Nearly all the compounds of Fr from which the hull is built are copies of like elements' compounds, so a missing competing phase is likelier than usual."], "structure": {"cell": {"a": 11.17}, "sites": [["Fr", "8c", 0.25, 0.25, 0.25], ["Ag", "4a", 0, 0, 0], ["Sb", "4b", 0.5, 0.5, 0.5], ["Br", "24e", 0.2498, 0, 0]], "relaxed_in": "r²SCAN+rVV10", "starting_structure": "a guess, made by putting other elements into another crystal's structure, with its cell estimated from like compounds, by learned potentials and a fit to DFT's volumes"}, "values": {"band_gap_eV": 1.51, "gap_type": "indirect", "valence_top_at": "X", "conduction_bottom_at": "L", "least_direct_gap_eV": 2.67, "least_direct_gap_at": "near k = (0.75, 0.5, 0.25)", "band_gap_with_spin_orbit_eV": 1.47, "least_direct_gap_with_spin_orbit_eV": 2.61}, "ground_state": {"method": "r²SCAN+rVV10", "program": "dft", "energy_above_hull_meV_per_atom": 0, "band_gap_eV": 1.06, "band_gap_with_spin_orbit_eV": 1.03, "magnetic_order": "none"}, "run_times": {"this_property": ["HSE06 single point with band energies (10 atoms, 4×4×4 k-mesh, bands at 1 k-point): 28 s on 32 vCPUs (AMD EPYC).", "HSE06 single point with band energies (10 atoms, 16 k-points, bands at 2 k-points): 13 s on 16 vCPUs (Intel Xeon).", "HSE06+SOC single point with band energies (10 atoms, 16 k-points, bands at 2 k-points): 4.2 min on 32 vCPUs (AMD EPYC).", "Together these used 2.6 vCPU-hours."]}}